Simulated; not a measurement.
{"formula": "Ta4NbSe10", "space_group": "R3m", "property": "magnetic ground state among collinear orders", "method": {"name": "r²SCAN+rVV10", "program": "dft", "known_error": "On metals with no moment on V to Ni or in an f shell in our tests, it told rightly whether a magnet has a net moment or is an antiferromagnet in 4 of 7, gave moments to 7 of 18 that have no magnetic order, and made weak magnets' moments several times too large. Its competing phases and elements may have used any of our builds. Put on one zero, their energies agreed within 0.13 meV per atom in nine of ten, but about one magnetic run in fifty ended in another state."}, "notes": ["The moments are spins alone, and a site's is that within a sphere whose radius is about 0.4 of its atom's shortest bond.", "A label such as Ta1 counts that element's sites, in the structure's order.", "The values with spin–orbit coupling rest on a further run, with no atom moved and the spins started along c. All the others leave it out.", "r²SCAN+rVV10 can give a metal moments that are too large, or that the real one lacks, and can choose the wrong order."], "caution": "Some of these results are doubtful; see the notes after them.", "values": {"magnetic_order": "ferromagnetic", "kind_of_order_is_decided_in_this_method": false, "net_moment_μB_per_formula_unit": 4.04, "magnetisation_T": 0.14, "site_moments_μB": {"Ta1": 0.4, "Ta2": 0.4, "Ta3": 0.4, "Ta4": 0.4, "Nb": 0.55}, "spin_polarisation_at_fermi_level_percent": -46, "with_spin_orbit": {"sizes_of_spin_moments_μB": {"Ta": 0.35, "Nb": 0.56}, "net_spin_moment_μB_per_formula_unit": 3.64}, "without_it_on_the_same_k_points": {"sizes_of_spin_moments_μB": {"Ta": 0.43, "Nb": 0.56}, "net_spin_moment_μB_per_formula_unit": 4.29}, "list_of_orders": [{"order": "parallel spins", "energy_meV_per_magnetic_atom": 0}, {"order": "spins opposed in all of the Ta1–Ta4 pairs at 6.79 Å, none of the Ta1–Ta3 pairs at 6.79 Å and none of the Ta2–Ta4 pairs at 6.79 Å", "energy_meV_per_magnetic_atom": 0.4}, {"order": "spins opposed in none of the Ta1–Ta4 pairs at 6.79 Å, all of the Ta1–Ta3 pairs at 6.79 Å and none of the Ta2–Ta4 pairs at 6.79 Å", "energy_meV_per_magnetic_atom": 0.5}, {"order": "Nb opposed to Ta", "energy_meV_per_magnetic_atom": 1.7}]}, "structure": {"cell": {"a": 3.458, "c": 97.292}, "sites": [["Ta", "3a", 0, 0, 0], ["Ta", "3a", 0, 0, 0.1999], ["Ta", "3a", 0, 0, 0.4], ["Ta", "3a", 0, 0, 0.6], ["Nb", "3a", 0, 0, 0.8], ["Se", "3a", 0, 0, 0.0496], ["Se", "3a", 0, 0, 0.0838], ["Se", "3a", 0, 0, 0.2495], ["Se", "3a", 0, 0, 0.2838], ["Se", "3a", 0, 0, 0.4495], ["Se", "3a", 0, 0, 0.4839], ["Se", "3a", 0, 0, 0.6496], ["Se", "3a", 0, 0, 0.6838], ["Se", "3a", 0, 0, 0.8495], ["Se", "3a", 0, 0, 0.8837]], "relaxed_in": "r²SCAN+rVV10", "starting_structure": "a guess, made by putting other elements into another crystal's structure, and relaxing or resizing it with learned potentials"}, "ground_state": {"method": "r²SCAN+rVV10", "program": "dft", "energy_above_hull_meV_per_atom": 1}, "notes_on_the_results": {"notes": ["By their coarse meshes of k-points, the list's energies can be several meV off.", "The polarisation is averaged over about 0.1 eV, and is negative since it favours the minority spin.", "The magnetic order is undecided, since the lowest states are too close to rank with confidence. One of them has opposed spins and no net moment, and the values are for another.", "This is the lowest state found from 42 collinear starts. The list's distances and energies, per Ta or Nb atom, are from rougher runs with fewer k-points, on the structure relaxed from parallel spins. With the two compared states relaxed and with the full k-points, the best other state lies 0.5 meV per Ta or Nb atom higher. The list leaves out further states, from +0.5 up.", "It isn't a half-metal: the minority spin has a gap of 0.25 eV, but the Fermi level lies 0.15 eV above it."]}}